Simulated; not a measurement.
{"formula": "Rb3Rh2O4", "space_group": "Cmcm", "property": "Bader charges", "method": {"name": "r²SCAN, with Bader's analysis of the density", "program": "our DFT code", "known_error": "In our tests on over 100 crystals, our DFT code's and VASP's mean charges of an element differed by 0.01 e in the median, and by about 0.3 e at most, in perchlorates, where our DFT code's match a calculation with all the electrons."}, "notes": ["Sites are numbered by element in the order of the structure's list, and are given only where an element's atoms differ by 0.05 e or more.", "A range is over the atoms of one site, which the magnetic order or its distortion makes unlike.", "A Bader charge is not an oxidation state: in a salt it's usually smaller, and in an alloy it also counts how the atoms share the space.", "Our own script averages the atoms' charges, and gives any maximum of the density on a bond between two like atoms of a non-metal or metalloid to those atoms.", "The remaining notes are on the crystal's structure and ground state.", "r²SCAN can choose the wrong magnetic order, or give one to a crystal that really has none."], "caution": "The crystal's structure or ground state is in some doubt; see the notes after the results.", "structure": {"cell": {"a": 6.342, "b": 10.173, "c": 10.48}, "sites": [["Rb", "4c", 0, 0.2734, 0.25], ["Rb", "8f", 0, 0.3586, 0.5817], ["Rh", "4a", 0, 0, 0], ["Rh", "4c", 0, 0.9306, 0.25], ["O", "16h", 0.2045, 0.095, 0.6073]], "relaxed_in": "r²SCAN", "starting_structure": "a guess, made by putting other elements into another crystal's structure, and relaxing or resizing it with learned potentials"}, "values": {"mean_charges_e": {"Rb": 0.83, "Rh": 0.89, "O": -1.07}, "charges_of_unlike_sites_e": {"Rh1": 0.94, "Rh2": {"from": 0.81, "to": 0.88}}, "mean_basin_volumes_Å3": {"Rb": 24.9, "Rh": 18.9, "O": 14.1}}, "ground_state": {"method": "r²SCAN", "program": "our DFT code", "energy_above_hull_meV_per_atom": 0, "magnetic_order": "antiferromagnetic"}, "notes_on_the_results": {"notes": ["The remaining notes are on the crystal's structure and ground state.", "Without a U, the gap in r²SCAN of a compound with moments on an open d shell can be several times too narrow.", "The ground state leaves out spin–orbit coupling, which is strong on Rh, and can change or remove the moments, and with them the order and any gap."]}, "run_times": {"this_property": ["Our DFT code, r²SCAN single point with Bader charges (36 atoms, 64 k-points, spin-polarised): 2.8 min on 16 vCPUs (AMD EPYC)."]}}